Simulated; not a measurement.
{"material": "C2/c Nb₂O₅(100) on Fddd Ag₂SO₄(001)", "family": "junctions of semiconductors and insulators", "design": {"substrate": "Ag2SO4", "film": "Nb2O5", "fit": 1}, "method": "One abrupt interface between two stoichiometric slabs in vacuum, at 0 K, with the film strained to the substrate. Indices are on the axes of each space group's standard setting. Each crystal was relaxed beforehand in r²SCAN+rVV10 in VASP. The learned potential PET-MAD ranked its faces and endings, and with D3 chose the arrangement, and but for magnetic metals and some other magnets set the film's thinning and inner displacements and each slab's far face, which DFT holds as they are. r²SCAN+rVV10 in our DFT code (PAW, 480 eV, dipole correction) relaxed up to 6 Å on each side of the interface, and the same atoms of each slab alone, for up to three pairs of endings. The values are those of the pair with the highest work of separation less the cost of its two cuts, which is the potential's less what the bare slabs gain in DFT. Band edges are those of the unstrained bulk crystals in HSE06, plus any spin–orbit shift from r²SCAN in VASP, lined up by the atoms' potentials in each slab's middle, and followed to the interface along any field there.", "check_against_measurements": {"summary": "The valence offsets were compared with published measurements on 103 pairs, whatever face was measured, and the conduction offsets on 40, many of them derived from measured gaps. They were 0.91 and 0.93 eV off (root mean square). Half of the valence offsets were within 0.38 eV, but 19 missed by over 1 eV, and the worst by 3.9 eV. Sorted afterwards, those with a face that is said to be made neutral by a partly filled plane, or with a warning of a field, did no better than predicting no change, and those with a gap of over 6 eV were about 1.2 eV off. The work and the dipole are unchecked. About a fifth of the library was added after this comparison: most of its magnets, ordered alloys and semimetals, every crystal of over 24 atoms, and those with Pr, Nd or a noble gas.", "properties": {"valence offset": {"bar": "missed, with a mean error in a change of 0.92 eV, against a bar of 0.35 and 1.76 for predicting no change", "least_change_taken_as_resolved": "0.95 eV"}, "conduction offset": {"bar": "missed, with a mean error in a change of 0.70 eV, against a bar of 0.35 and 1.42 for predicting no change", "least_change_taken_as_resolved": "0.95 eV"}}}, "known_limit": "Our DFT code often warns that a k-mesh, which is shifted off Γ, lacks the crystal's symmetry. For 107 bulk crystals with that warning, the HSE06 gaps were within 0.1 eV of VASP's. Its effect on the slabs is untested.", "warnings": ["Nothing tests how far the two crystals would react in time, or whether this interface could be grown. Other faces, endings or oxygen contents can give very different values."], "caution": "Some of these results are doubtful; see the notes after them.", "substrate": {"formula": "Ag2SO4", "space_group": "Fddd", "lattice_lengths_A": [5.774, 10.155, 12.617], "face": "(001)", "cells_in_the_ending": 1, "outer_planes_before_relaxing": "O₂, Ag₂S at 0.9 Å, O₂ at 1.7 Å", "on_the_relaxed_bare_face": "each element's outermost atom lies at a depth of 0.0 Å for O, 0.9 Å for Ag and 1.0 Å for S", "hse06_gap_eV": 3.16, "r2scan_rvv10_gap_without_spin_orbit_coupling_eV": 1.77, "spin_orbit_coupling_included": true, "bare_ionisation_energy_eV": 6.99, "bare_electron_affinity_eV": 3.83}, "film": {"formula": "Nb2O5", "space_group": "C2/c", "lattice_lengths_A": [12.77, 4.868, 5.545], "face": "(100)", "cells_in_the_ending": 1, "outer_planes_before_relaxing": "O₂, Nb₂ at 0.8 Å, O₂ at 1.2 Å, O₂ at 2.5 Å", "on_the_relaxed_bare_face": "each element's outermost atom lies at a depth of 0.0 Å for O and 1.3 Å for Nb", "note": "The lattice lengths are the unstrained crystal's, and the bare levels the strained film's.", "hse06_gap_eV": 4.11, "r2scan_rvv10_gap_without_spin_orbit_coupling_eV": 3.09, "spin_orbit_coupling_included": true, "bare_ionisation_energy_eV": 9.41, "bare_electron_affinity_eV": 5.3}, "fit": "2 cells of Nb₂O₅(100) on 2 of Ag₂SO₄(001), with [001] along [100], in 58.6 Å² and 168 atoms; the film is strained by +4.3% and +4.1% in the plane and −2.9% along its normal", "values": {"valence_offset_eV": -1.15, "conduction_offset_eV": -0.21, "work_of_separation_J_per_m2": 1.14, "shortest_distance_across_A": 2.27, "interface_dipole_eV": 1.27, "alignment": "staggered (type II), with the lower conduction edge in Nb₂O₅ and the higher valence edge in Ag₂SO₄"}, "standard_errors": {}, "definitions": {"valence_offset_eV": "The film's valence edge less the substrate's.", "conduction_offset_eV": "The film's conduction edge less the substrate's.", "work_of_separation_J_per_m2": "The energy to part the interface into two relaxed slabs, with the film still strained.", "shortest_distance_across_A": "The shortest distance between an atom of the substrate and one of the film.", "interface_dipole_eV": "How far joining raises the film's levels against the substrate's, from where a common vacuum level puts them."}, "search": ["the learned potential PET-MAD, with D3's dispersion, relaxed 32 placings, and has a work of separation of 0.98 J/m² for this one", "Ag₂SO₄ ends, before relaxing and in one cell of its face, in O₂, Ag₂S at 0.9 Å, O₂ at 1.7 Å", "Nb₂O₅ ends, before relaxing and in one cell of its face, in O₂, Nb₂ at 0.8 Å, O₂ at 1.2 Å, O₂ at 2.5 Å"], "other_endings": [], "bonding": "shortest distance across 2.27 Å (O–Ag, the film's atom first); contacts within 1.17 times their covalent radii and 0.7 Å of both atoms' shortest: O–Ag 6.8 per nm² at 2.27–2.32 Å, Nb–O 6.8 per nm² at 2.28–2.36 Å", "structure": {"cell_A": [[5.774, 0.0, 0.0], [0.0, 10.155, 0.0], [0.0, 0.0, 50.4]], "symbols": "O O Ag Ag S O O O O Ag Ag S O O O O Ag Ag S O O O O Ag Ag S O O O O Ag Ag S O O O O Ag Ag S O O O O Ag Ag S O O O O Ag Ag S O O O O Ag Ag S O O O O Ag Ag S O O O O Ag Ag S O O O O Ag Ag S O O O O Nb Nb O O O O O O Nb Nb O O O O Nb Nb O O O O O O Nb Nb O O O O Nb Nb O O O O O O Nb Nb O O O O Nb Nb O O O O O O Nb Nb O O O O Nb Nb O O O O O O Nb Nb O O O O Nb Nb O O O O O O Nb Nb O O", "substrate_atoms": 84, "positions_from_the_learned_potential_A": [[2.29, 1.65, 7.18], [0.59, 3.42, 7.18], [4.4, 4.31, 8.11], [4.27, 0.81, 8.11], [1.44, 2.54, 8.01], [2.32, 3.41, 8.88], [0.58, 1.67, 8.89], [4.92, 4.21, 10.47], [3.74, 0.87, 10.48], [2.84, 3.27, 11.25], [0.04, 1.81, 11.26], [2.89, 0.0, 11.33], [2.04, 0.87, 12.19], [0.84, 4.21, 12.19], [5.17, 1.67, 13.63], [3.49, 3.41, 13.63], [1.44, 4.38, 14.48], [1.44, 0.7, 14.48], [4.33, 2.54, 14.48], [5.17, 3.41, 15.34], [3.49, 1.67, 15.34], [2.04, 4.21, 16.78], [0.84, 0.87, 16.78], [5.77, 3.24, 17.64], [2.89, 1.84, 17.64], [5.77, 0.0, 17.64], [4.93, 0.87, 18.5], [3.73, 4.21, 18.5], [2.4, 1.64, 19.92], [0.7, 3.39, 20.0], [4.47, 4.28, 20.88], [4.46, 0.74, 20.83], [1.58, 2.5, 20.82], [2.48, 3.37, 21.63], [0.75, 1.62, 21.67], [0.34, 3.65, 23.36], [3.3, 0.94, 22.96], [2.71, 3.2, 24.03], [5.26, 1.63, 24.2], [2.77, 10.07, 23.89], [1.68, 0.49, 24.72], [1.21, 5.33, 24.87], [5.18, 6.73, 7.18], [3.48, 8.5, 7.18], [1.52, 9.39, 8.11], [1.38, 5.89, 8.11], [4.33, 7.62, 8.01], [5.21, 8.48, 8.88], [3.46, 6.75, 8.89], [2.03, 9.29, 10.47], [0.85, 5.94, 10.48], [5.73, 8.35, 11.25], [2.93, 6.89, 11.26], [5.77, 5.08, 11.33], [4.93, 5.95, 12.19], [3.73, 9.29, 12.19], [2.29, 6.75, 13.63], [0.6, 8.48, 13.63], [4.33, 9.46, 14.48], [4.33, 5.78, 14.48], [1.44, 7.62, 14.48], [2.29, 8.48, 15.34], [0.6, 6.75, 15.34], [4.93, 9.29, 16.78], [3.73, 5.95, 16.78], [2.89, 8.31, 17.64], [5.77, 6.92, 17.64], [2.89, 5.08, 17.64], [2.04, 5.95, 18.5], [0.84, 9.29, 18.5], [5.06, 6.75, 19.99], [3.37, 8.49, 19.99], [1.3, 9.38, 20.84], [1.31, 5.82, 20.87], [4.19, 7.6, 20.84], [5.01, 8.45, 21.74], [3.31, 6.71, 21.65], [2.21, 8.94, 23.11], [5.66, 5.97, 22.96], [0.17, 8.16, 24.03], [3.27, 6.83, 24.07], [0.06, 4.94, 24.01], [4.58, 4.83, 24.81], [3.92, 9.63, 24.73], [5.48, 2.47, 43.21], [2.59, 7.67, 43.22], [3.79, 1.36, 42.55], [0.91, 8.79, 42.55], [2.54, 0.0, 42.62], [5.43, 10.14, 42.63], [1.0, 8.3, 40.73], [3.89, 1.85, 40.74], [2.93, 9.89, 39.39], [0.04, 0.27, 39.39], [1.5, 8.91, 38.99], [4.38, 1.25, 38.99], [5.23, 7.95, 38.26], [2.35, 2.21, 38.26], [1.24, 9.83, 37.16], [4.12, 0.33, 37.17], [4.98, 8.88, 36.43], [2.1, 1.28, 36.43], [3.54, 7.91, 36.03], [0.66, 2.26, 36.04], [2.67, 0.62, 34.72], [5.53, 9.54, 34.72], [4.65, 2.26, 33.41], [1.75, 7.9, 33.4], [3.21, 1.28, 33.01], [0.32, 8.89, 33.01], [1.18, 0.33, 32.27], [4.08, 9.83, 32.27], [2.94, 2.23, 31.17], [0.06, 7.94, 31.17], [0.92, 1.26, 30.44], [3.82, 8.91, 30.43], [5.27, 0.26, 30.04], [2.39, 9.91, 30.05], [4.3, 8.29, 28.67], [1.39, 1.9, 28.69], [5.7, 0.01, 26.92], [2.8, 10.13, 27.18], [4.41, 8.85, 26.88], [1.6, 1.32, 26.91], [2.71, 7.62, 26.16], [5.72, 2.56, 26.23], [5.48, 7.55, 43.21], [2.59, 2.6, 43.22], [3.79, 6.44, 42.55], [0.91, 3.71, 42.55], [2.54, 5.08, 42.62], [5.43, 5.07, 42.63], [1.0, 3.23, 40.73], [3.89, 6.93, 40.74], [2.93, 4.81, 39.39], [0.04, 5.35, 39.39], [1.5, 3.83, 38.99], [4.38, 6.33, 38.99], [5.23, 2.87, 38.26], [2.35, 7.29, 38.26], [1.24, 4.75, 37.16], [4.12, 5.41, 37.17], [4.98, 3.8, 36.43], [2.1, 6.35, 36.43], [3.54, 2.83, 36.03], [0.66, 7.34, 36.04], [2.67, 5.7, 34.72], [5.53, 4.46, 34.72], [4.65, 7.33, 33.41], [1.75, 2.82, 33.4], [3.21, 6.36, 33.01], [0.32, 3.81, 33.01], [1.18, 5.41, 32.27], [4.08, 4.75, 32.27], [2.96, 7.31, 31.17], [0.06, 2.86, 31.18], [0.92, 6.34, 30.44], [3.81, 3.83, 30.45], [5.27, 5.34, 30.06], [2.38, 4.82, 30.04], [4.28, 3.15, 28.72], [1.42, 6.98, 28.7], [5.73, 5.09, 27.27], [2.86, 5.07, 27.07], [4.49, 3.79, 26.96], [1.55, 6.35, 26.92], [2.84, 2.56, 26.21], [5.58, 7.55, 26.18]], "relaxed_positions_A": [[2.29, 1.65, 7.18], [0.59, 3.42, 7.18], [4.4, 4.31, 8.11], [4.27, 0.81, 8.11], [1.44, 2.54, 8.01], [2.32, 3.41, 8.88], [0.58, 1.67, 8.89], [4.92, 4.21, 10.47], [3.74, 0.87, 10.48], [2.84, 3.27, 11.25], [0.04, 1.81, 11.26], [2.89, 0.0, 11.33], [2.04, 0.87, 12.19], [0.84, 4.21, 12.19], [5.17, 1.67, 13.63], [3.49, 3.41, 13.63], [1.44, 4.38, 14.48], [1.44, 0.7, 14.48], [4.33, 2.54, 14.48], [5.17, 3.41, 15.34], [3.49, 1.67, 15.34], [2.04, 4.21, 16.78], [0.84, 0.87, 16.78], [5.77, 3.24, 17.64], [2.89, 1.84, 17.64], [5.77, 0.0, 17.64], [4.93, 0.87, 18.5], [3.73, 4.21, 18.5], [2.38, 1.63, 19.9], [0.69, 3.39, 19.98], [4.46, 4.33, 20.86], [4.45, 0.71, 20.81], [1.57, 2.5, 20.8], [2.48, 3.37, 21.6], [0.74, 1.62, 21.66], [0.39, 3.66, 23.37], [3.31, 0.94, 22.93], [2.75, 3.2, 23.98], [5.29, 1.62, 24.12], [2.77, 10.07, 23.86], [1.69, 0.49, 24.69], [1.23, 5.37, 24.85], [5.18, 6.73, 7.18], [3.48, 8.5, 7.18], [1.52, 9.39, 8.11], [1.38, 5.89, 8.11], [4.33, 7.62, 8.01], [5.21, 8.48, 8.88], [3.46, 6.75, 8.89], [2.03, 9.29, 10.47], [0.85, 5.94, 10.48], [5.73, 8.35, 11.25], [2.93, 6.89, 11.26], [5.77, 5.08, 11.33], [4.93, 5.95, 12.19], [3.73, 9.29, 12.19], [2.29, 6.75, 13.63], [0.6, 8.48, 13.63], [4.33, 9.46, 14.48], [4.33, 5.78, 14.48], [1.44, 7.62, 14.48], [2.29, 8.48, 15.34], [0.6, 6.75, 15.34], [4.93, 9.29, 16.78], [3.73, 5.95, 16.78], [2.89, 8.31, 17.64], [5.77, 6.92, 17.64], [2.89, 5.08, 17.64], [2.04, 5.95, 18.5], [0.84, 9.29, 18.5], [5.07, 6.77, 19.96], [3.36, 8.5, 19.97], [1.3, 9.42, 20.82], [1.31, 5.77, 20.85], [4.18, 7.61, 20.82], [5.0, 8.46, 21.73], [3.3, 6.7, 21.62], [2.21, 8.95, 23.08], [5.65, 5.95, 22.94], [0.16, 8.15, 24.0], [3.26, 6.82, 24.02], [0.08, 4.94, 23.99], [4.6, 4.82, 24.8], [3.92, 9.61, 24.69], [5.46, 2.47, 43.16], [2.57, 7.67, 43.17], [3.77, 1.36, 42.51], [0.88, 8.79, 42.5], [2.52, 0.0, 42.58], [5.41, 10.14, 42.59], [0.98, 8.3, 40.69], [3.87, 1.85, 40.69], [2.9, 9.89, 39.35], [0.02, 0.27, 39.34], [1.47, 8.91, 38.94], [4.36, 1.25, 38.94], [5.21, 7.95, 38.21], [2.33, 2.21, 38.21], [1.22, 9.83, 37.12], [4.09, 0.33, 37.12], [4.96, 8.88, 36.38], [2.08, 1.28, 36.38], [3.52, 7.91, 35.98], [0.64, 2.26, 35.99], [2.64, 0.62, 34.67], [5.51, 9.54, 34.67], [4.62, 2.26, 33.36], [1.73, 7.9, 33.35], [3.19, 1.28, 32.96], [0.3, 8.89, 32.96], [1.16, 0.33, 32.22], [4.05, 9.83, 32.22], [2.91, 2.22, 31.13], [0.03, 7.94, 31.13], [0.91, 1.27, 30.39], [3.8, 8.9, 30.38], [5.25, 0.27, 29.99], [2.37, 9.9, 30.0], [4.3, 8.28, 28.63], [1.37, 1.9, 28.65], [5.72, 0.0, 26.88], [2.83, 10.15, 27.14], [4.42, 8.85, 26.83], [1.6, 1.32, 26.86], [2.72, 7.63, 26.13], [5.7, 2.54, 26.19], [5.46, 7.55, 43.16], [2.57, 2.6, 43.17], [3.77, 6.44, 42.51], [0.88, 3.71, 42.5], [2.52, 5.08, 42.58], [5.41, 5.07, 42.59], [0.98, 3.23, 40.69], [3.87, 6.93, 40.69], [2.9, 4.81, 39.35], [0.02, 5.35, 39.34], [1.47, 3.83, 38.94], [4.36, 6.33, 38.94], [5.21, 2.87, 38.21], [2.33, 7.29, 38.21], [1.22, 4.75, 37.12], [4.09, 5.41, 37.12], [4.96, 3.8, 36.38], [2.08, 6.35, 36.38], [3.52, 2.83, 35.98], [0.64, 7.34, 35.99], [2.64, 5.7, 34.67], [5.51, 4.46, 34.67], [4.62, 7.33, 33.36], [1.73, 2.82, 33.35], [3.19, 6.36, 32.96], [0.3, 3.81, 32.96], [1.16, 5.41, 32.22], [4.05, 4.75, 32.22], [2.93, 7.3, 31.12], [0.03, 2.86, 31.13], [0.9, 6.35, 30.39], [3.79, 3.82, 30.4], [5.25, 5.35, 30.0], [2.36, 4.82, 30.0], [4.27, 3.15, 28.68], [1.41, 6.99, 28.66], [5.75, 5.07, 27.25], [2.88, 5.08, 27.04], [4.5, 3.8, 26.92], [1.56, 6.35, 26.88], [2.82, 2.58, 26.17], [5.6, 7.54, 26.16]], "largest_force_eV_per_A": 0.044}, "notes_on_the_results": {"warnings": ["The slab of Ag₂SO₄ carries a field, by which its levels are put 0.12 eV higher at the interface than in its middle. The values are less sure for that.", "The joined cell has rearranged, moving an atom of O in Ag₂SO₄ by 1.4 Å, and another search could end elsewhere.", "Alone, the slab of Ag₂SO₄ has rearranged, moving an atom of O by 1.5 Å. Its bare levels are that slab's, and the work is measured against it.", "Alone, the slab of Nb₂O₅ has rearranged, moving an atom of O by 1.8 Å. Its bare levels are that slab's, and the work is measured against it."]}, "run_times": ["structure search with the learned potential PET-MAD and D3 (168 atoms): 658 s on 16 vCPUs (AMD EPYC).", "r²SCAN+rVV10 potentials and edges of a bulk crystal in our DFT code, 2 runs (14 atoms): 7 to 8 s each on 16 vCPUs (AMD EPYC, Intel Xeon).", "HSE06 band edges of a bulk crystal in our DFT code, 2 runs (14 atoms): 19 to 24 s each on 16 vCPUs (AMD EPYC, Intel Xeon).", "r²SCAN+rVV10 relaxation of a slab in our DFT code, 3 runs (84 to 168 atoms): 73 to 553 s each on 16 vCPUs (AMD EPYC, Intel Xeon).", "r²SCAN+rVV10 single point of a slab in our DFT code, 3 runs (84 to 168 atoms): 48 to 198 s each on 16 vCPUs (Intel Xeon)."]}